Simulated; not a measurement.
{"material": "P-3m1 MgI₂(0001) on Fm-3m Rb₂SnCl₆(111)", "family": "junctions of semiconductors and insulators", "design": {"substrate": "Rb2SnCl6", "film": "MgI2", "fit": 1}, "method": "One abrupt interface between two stoichiometric slabs in vacuum, at 0 K, with the film strained to the substrate. Indices are on the axes of each space group's standard setting. Each crystal was relaxed beforehand in r²SCAN+rVV10 in VASP. The learned potential PET-MAD ranked its faces and endings, and with D3 chose the arrangement, and but for magnetic metals and some other magnets set the film's thinning and inner displacements and each slab's far face, which DFT holds as they are. r²SCAN+rVV10 in our DFT code (PAW, 480 eV, dipole correction) relaxed up to 6 Å on each side of the interface, and the same atoms of each slab alone, for up to three pairs of endings. The values are those of the pair with the highest work of separation less the cost of its two cuts, which is the potential's less what the bare slabs gain in DFT. Band edges are those of the unstrained bulk crystals in HSE06, plus any spin–orbit shift from r²SCAN in VASP, lined up by the atoms' potentials in each slab's middle, and followed to the interface along any field there.", "check_against_measurements": {"summary": "The valence offsets were compared with published measurements on 103 pairs, whatever face was measured, and the conduction offsets on 40, many of them derived from measured gaps. They were 0.91 and 0.93 eV off (root mean square). Half of the valence offsets were within 0.38 eV, but 19 missed by over 1 eV, and the worst by 3.9 eV. Sorted afterwards, those with a face that is said to be made neutral by a partly filled plane, or with a warning of a field, did no better than predicting no change, and those with a gap of over 6 eV were about 1.2 eV off. The work and the dipole are unchecked. About a fifth of the library was added after this comparison: most of its magnets, ordered alloys and semimetals, every crystal of over 24 atoms, and those with Pr, Nd or a noble gas.", "properties": {"valence offset": {"bar": "missed, with a mean error in a change of 0.92 eV, against a bar of 0.35 and 1.76 for predicting no change", "least_change_taken_as_resolved": "0.95 eV"}, "conduction offset": {"bar": "missed, with a mean error in a change of 0.70 eV, against a bar of 0.35 and 1.42 for predicting no change", "least_change_taken_as_resolved": "0.95 eV"}}}, "known_limit": "Our DFT code often warns that a k-mesh, which is shifted off Γ, lacks the crystal's symmetry. For 107 bulk crystals with that warning, the HSE06 gaps were within 0.1 eV of VASP's. Its effect on the slabs is untested.", "warnings": ["Nothing tests how far the two crystals would react in time, or whether this interface could be grown. Other faces, endings or oxygen contents can give very different values."], "substrate": {"formula": "Rb2SnCl6", "space_group": "Fm-3m", "lattice_lengths_A": [10.023, 10.023, 10.023], "face": "(111)", "cells_in_the_ending": 1, "outer_planes_before_relaxing": "RbCl₃, Sn at 1.4 Å, RbCl₃ at 2.9 Å", "on_the_relaxed_bare_face": "each element's outermost atom lies at a depth of 0.0 Å for Cl, 0.2 Å for Rb and 1.4 Å for Sn", "hse06_gap_eV": 3.78, "r2scan_rvv10_gap_without_spin_orbit_coupling_eV": 2.93, "spin_orbit_coupling_included": true, "bare_ionisation_energy_eV": 7.71, "bare_electron_affinity_eV": 3.94}, "film": {"formula": "MgI2", "space_group": "P-3m1", "lattice_lengths_A": [4.155, 4.155, 6.869], "face": "(0001)", "cells_in_the_ending": 1, "outer_planes_before_relaxing": "I, Mg at 1.7 Å", "on_the_relaxed_bare_face": "each element's outermost atom lies at a depth of 0.0 Å for I and 1.7 Å for Mg", "note": "The lattice lengths are the unstrained crystal's, and the bare levels the strained film's.", "hse06_gap_eV": 4.14, "r2scan_rvv10_gap_without_spin_orbit_coupling_eV": 4.08, "spin_orbit_coupling_included": true, "bare_ionisation_energy_eV": 6.6, "bare_electron_affinity_eV": 2.46}, "fit": "3 cells of MgI₂(0001) on 1 of Rb₂SnCl₆(111), with [01-10] along [10-1], in 43.5 Å² and 63 atoms; the film is strained by −1.5% and −1.5% in the plane and +1.0% along its normal", "values": {"valence_offset_eV": 1.28, "conduction_offset_eV": 1.64, "work_of_separation_J_per_m2": 0.19, "shortest_distance_across_A": 3.67, "interface_dipole_eV": 0.16, "alignment": "staggered (type II), with the lower conduction edge in Rb₂SnCl₆ and the higher valence edge in MgI₂"}, "standard_errors": {}, "definitions": {"valence_offset_eV": "The film's valence edge less the substrate's.", "conduction_offset_eV": "The film's conduction edge less the substrate's.", "work_of_separation_J_per_m2": "The energy to part the interface into two relaxed slabs, with the film still strained.", "shortest_distance_across_A": "The shortest distance between an atom of the substrate and one of the film.", "interface_dipole_eV": "How far joining raises the film's levels against the substrate's, from where a common vacuum level puts them."}, "search": ["the learned potential PET-MAD, with D3's dispersion, relaxed 32 placings, and has a work of separation of 0.20 J/m² for this one", "Rb₂SnCl₆ ends, before relaxing and in one cell of its face, in RbCl₃, Sn at 1.4 Å, RbCl₃ at 2.9 Å", "MgI₂ ends, before relaxing and in one cell of its face, in I, Mg at 1.7 Å"], "other_endings": [], "bonding": "shortest distance across 3.67 Å (I–Rb, the film's atom first); contacts within 1.17 times their covalent radii and 0.7 Å of both atoms' shortest: I–Rb 2.3 per nm² at 3.67 Å", "structure": {"cell_A": [[7.087, 0.0, 0.0], [-3.544, 6.138, 0.0], [0.0, 0.0, 56.0]], "symbols": "Rb Cl Cl Cl Sn Cl Cl Cl Rb Rb Cl Cl Cl Sn Cl Cl Cl Rb Rb Cl Cl Cl Sn Cl Cl Cl Rb Rb Cl Cl Cl Sn Cl Cl Cl Rb I Mg I I Mg I I Mg I I Mg I I Mg I I Mg I I Mg I I Mg I I Mg I", "substrate_atoms": 36, "positions_from_the_learned_potential_A": [[-0.0, 4.09, 7.79], [5.34, 1.0, 7.63], [3.54, 4.13, 7.62], [1.74, 1.01, 7.62], [-3.54, 6.14, 9.0], [-1.83, 5.15, 10.45], [-0.0, 1.98, 10.45], [1.83, 5.14, 10.45], [3.54, 2.05, 10.52], [0.0, 0.0, 13.39], [1.82, 3.04, 13.43], [3.54, 0.05, 13.43], [5.27, 3.04, 13.43], [3.54, 2.05, 14.84], [5.27, 1.05, 16.25], [3.54, 4.04, 16.25], [1.82, 1.05, 16.25], [0.0, 4.09, 16.28], [3.54, 2.05, 19.18], [-1.73, 5.09, 19.21], [0.0, 2.1, 19.21], [1.73, 5.09, 19.21], [0.0, 4.09, 20.62], [1.73, 3.09, 22.04], [0.0, 6.09, 22.04], [-1.73, 3.09, 22.04], [0.0, 0.0, 22.07], [0.01, 4.09, 24.95], [5.37, 1.0, 25.02], [3.53, 4.17, 25.01], [1.71, 0.99, 25.0], [0.01, 0.01, 26.47], [-1.79, 5.13, 27.83], [0.02, 2.03, 27.84], [1.81, 5.14, 27.85], [3.53, 2.05, 27.6], [2.46, 4.16, 48.38], [-2.26, 4.16, 46.71], [3.64, 2.12, 45.03], [2.47, 4.17, 41.5], [-2.26, 4.17, 39.82], [3.65, 2.12, 38.13], [2.47, 4.15, 34.61], [-2.24, 4.2, 32.93], [3.65, 2.12, 31.27], [2.46, 0.07, 48.38], [4.82, 0.07, 46.71], [0.1, 4.16, 45.03], [2.47, 0.08, 41.5], [4.83, 0.08, 39.82], [0.1, 4.17, 38.13], [2.48, 0.08, 34.61], [4.85, 0.04, 32.93], [0.1, 4.16, 31.24], [-1.08, 2.12, 48.38], [1.28, 2.12, 46.71], [0.1, 0.07, 45.03], [-1.08, 2.12, 41.5], [1.29, 2.13, 39.82], [0.1, 0.08, 38.13], [-1.09, 2.12, 34.61], [1.25, 2.11, 32.93], [0.1, 0.07, 31.25]], "relaxed_positions_A": [[-0.0, 4.09, 7.79], [5.34, 1.0, 7.63], [3.54, 4.13, 7.62], [1.74, 1.01, 7.62], [-3.54, 6.14, 9.0], [-1.83, 5.15, 10.45], [-0.0, 1.98, 10.45], [1.83, 5.14, 10.45], [3.54, 2.05, 10.52], [0.0, 0.0, 13.39], [1.82, 3.04, 13.43], [3.54, 0.05, 13.43], [5.27, 3.04, 13.43], [3.54, 2.05, 14.84], [5.27, 1.05, 16.25], [3.54, 4.04, 16.25], [1.82, 1.05, 16.25], [0.0, 4.09, 16.28], [3.54, 2.05, 19.18], [-1.73, 5.09, 19.21], [0.0, 2.1, 19.21], [1.73, 5.09, 19.21], [0.0, 4.09, 20.62], [1.73, 3.09, 22.04], [0.0, 6.09, 22.04], [-1.73, 3.09, 22.04], [0.0, 0.0, 22.07], [0.01, 4.09, 24.95], [5.37, 1.0, 25.02], [3.53, 4.17, 25.01], [1.71, 0.99, 25.0], [0.01, 0.01, 26.47], [-1.79, 5.13, 27.83], [0.02, 2.03, 27.84], [1.81, 5.14, 27.85], [3.53, 2.05, 27.6], [2.46, 4.16, 48.38], [-2.26, 4.16, 46.71], [3.64, 2.12, 45.03], [2.47, 4.17, 41.5], [-2.26, 4.17, 39.82], [3.65, 2.12, 38.13], [2.47, 4.15, 34.61], [-2.24, 4.2, 32.93], [3.65, 2.12, 31.27], [2.46, 0.07, 48.38], [4.82, 0.07, 46.71], [0.1, 4.16, 45.03], [2.47, 0.08, 41.5], [4.83, 0.08, 39.82], [0.1, 4.17, 38.13], [2.48, 0.08, 34.61], [4.85, 0.04, 32.93], [0.1, 4.16, 31.24], [-1.08, 2.12, 48.38], [1.28, 2.12, 46.71], [0.1, 0.07, 45.03], [-1.08, 2.12, 41.5], [1.29, 2.13, 39.82], [0.1, 0.08, 38.13], [-1.09, 2.12, 34.61], [1.25, 2.11, 32.93], [0.1, 0.07, 31.25]], "largest_force_eV_per_A": 0.079}, "run_times": ["structure search with the learned potential PET-MAD and D3 (63 atoms): 128 s on 16 vCPUs (AMD EPYC).", "r²SCAN+rVV10 potentials and edges of a bulk crystal in our DFT code, 2 runs (3 to 9 atoms): 5 to 10 s each on 16 vCPUs (AMD EPYC).", "HSE06 band edges of a bulk crystal in our DFT code, 2 runs (3 to 9 atoms): 6 to 7 s each on 16 vCPUs (AMD EPYC).", "r²SCAN+rVV10 relaxation of a slab in our DFT code, 3 runs (27 to 63 atoms): 44 to 155 s each on 16 vCPUs (AMD EPYC, Intel Xeon).", "r²SCAN+rVV10 single point of a slab in our DFT code, 3 runs (27 to 63 atoms): 27 to 91 s each on 16 vCPUs (AMD EPYC, Intel Xeon)."]}